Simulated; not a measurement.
{"formula": "TaPdPt6", "space_group": "P4/mmm", "property": "Bader charges", "method": {"name": "r²SCAN, with Bader's analysis of the density", "program": "our DFT code", "known_error": "In our tests on over 100 crystals, our DFT code's and VASP's mean charges of an element differed by 0.01 e in the median, and by about 0.3 e at most, in perchlorates, where our DFT code's match a calculation with all the electrons."}, "notes": ["A Bader charge is not an oxidation state: in a salt it's usually smaller, and in an alloy it also counts how the atoms share the space.", "Our own script averages the atoms' charges, and gives any maximum of the density on a bond between two like atoms of a non-metal or metalloid to those atoms.", "Electrons between the atoms, as in an electride, count as an atom's unless the density has a maximum there.", "The values leave out spin–orbit coupling."], "structure": {"cell": {"a": 5.598, "c": 3.923}, "sites": [["Ta", "1a", 0, 0, 0], ["Pd", "1c", 0.5, 0.5, 0], ["Pt", "2f", 0, 0.5, 0], ["Pt", "4k", 0.2453, 0.2453, 0.5]], "relaxed_in": "r²SCAN", "starting_structure": "a guess, made by putting other elements into another crystal's structure, and relaxing or resizing it with learned potentials"}, "values": {"mean_charges_e": {"Ta": 1.89, "Pd": 0.1, "Pt": -0.33}, "mean_basin_volumes_Å3": {"Ta": 11.4, "Pd": 14.0, "Pt": 16.2}}, "ground_state": {"method": "r²SCAN", "program": "our DFT code", "energy_above_hull_meV_per_atom": 0, "magnetic_order": "none"}, "run_times": {"this_property": ["Our DFT code, r²SCAN single point with Bader charges (8 atoms, 700 k-points): 30 s on 4 vCPUs (AMD EPYC)."]}}